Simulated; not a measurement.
{"property": "nucleation of a metal on a surface: a small cluster", "metal": "Mn", "atoms": 3, "substrate": "4H-SiC(0001), with one H on each top Si atom", "series": ["Mn clusters on 4H-SiC(0001), with one H on each top Si atom, by the number of atoms", "Clusters of 3 atoms on 4H-SiC(0001), with one H on each top Si atom, by the metal", "Clusters of 3 Mn atoms, by the substrate"], "slab": "The slab was cut from the bulk crystal, with 4 bilayers and an H-capped back. The lowest bilayer and its H are held. Its cell has 120 atoms. It ends on a hexagonally stacked bilayer, which is one of this polytype's two sorts of terrace.", "method": "Plane-wave PAW DFT, with a dipole correction, a 2×2 k-mesh and 0.03 eV of Gaussian smearing, from which the energies are extrapolated to none. r²SCAN+rVV10 (cutoff 510 eV) chose the structures. PBEsol (510 eV) and rev-vdW-DF2 (510 eV) relaxed those again wherever they give a value, with no wider search. All are on r²SCAN+rVV10's lattice. In the DFT code each final energy had a search for lower electronic states with collinear spins, which doesn't try every magnetic order. There is no spin–orbit, zero-point or thermal term, and no vibrations were calculated. The free atom is in each method's lowest state, which needn't be the real atom's.", "search": "The learned potentials PET-MAD-S v1.6.0 and PET-OMat-S v1.0.0 (with D3) and a third one relaxed 594 random, grown and altered starts, some of them as deep as the lone adatom, and any that split or came within 4.3 Å of its periodic image was dropped. r²SCAN+rVV10 at 450 eV on a 1×1 k-mesh shifted off Γ began to relax 16 of their low structures, and went on with 4, of which 1 had the full settings. A potential also chose some of the relaxations' steps, but every structure here ends on DFT's own forces (at most 0.06 eV/Å, or 0.08 in the other relaxed methods). PBEsol's values for the lone adatom are from another structure, which another search had chosen, and which is 0.48 eV lower in that method. The lone adatom was relaxed from a structure that another search had found. In rev-vdW-DF2 the lone adatom is a lower one, at another site or spin than the one that is printed, from a separate search for its diffusion in the same cell. The clusters had no such search, so that is left out of the agreement on the binding's sign.", "definitions": "On the learned potentials most of this metal's clusters break bonds of this surface, so flat and heaped ones aren't compared. The energies are of the lowest structure that was met by relaxing clusters onto the surface, and include any reaction, so the binding against free atoms is only a lower bound. A positive binding is a gain.", "known_errors": "This method missed our own marks against measurements. In r²SCAN+rVV10, dimers' binding on metals had a median error of 47% (0.09 eV; always guessing the measured median gives 34%), too strong in 6 of 14, with the right sign in 10 of 11 changes over 0.1 eV. Lone atoms' binding, nearly all on metals, had a median error of 26% (0.53 eV; always guessing the measured median gives 15%), too strong in 21 of 26, with the right sign in 48 of 62 changes over 0.1 eV. Whether the flat cluster of six is the lower gave the observed wetting in 50 of 59 pairs, and wrongly said 'wets' in 9 and 'does not wet' in 0, while guessing that metals alone are wetted gets 50. No nitride, silica or passivated face was among these. A search of twice the effort from another seed, on 5 random pairs of this sort, ended over 0.1 eV lower for 3 of 10 structures and as much higher for 1 (by at most 0.6 eV, or 4% of that one's binding against free atoms).", "doubts": ["Some of these results are doubtful; see the notes after them."], "energies_eV": {"binding per atom, against lone adatoms": {"r²SCAN+rVV10": 0.82, "PBEsol": 0.95, "rev-vdW-DF2": 1.13}, "binding per atom, against free atoms": {"r²SCAN+rVV10": 1.72, "PBEsol": 2.52, "rev-vdW-DF2": 1.88}}, "agreement_on_the_sign": {"binding per atom, against lone adatoms": "all 2 methods agree"}, "structures_in_r²SCAN+rVV10": {"surface_cell_ang": [[10.65, 0.0], [-5.33, 9.22]], "lowest": {"shape": "planar", "distances_between_neighbours_ang": [2.54, 2.55, 2.55], "each_atom's_nearest_in_the_slab_ang": ["H 1.73, H 1.74, H 1.98, Si 2.54, Si 2.56, C 2.74, Si 2.92", "H 1.81, H 1.82, H 2.05, Si 2.67, Si 2.70, C 2.89, Si 3.05", "H 1.73, H 1.74, H 1.97, Si 2.54, Si 2.56, C 2.72, Si 2.90"], "heights_over_the_clean_slab's_highest_atom_but_H_ang": [2.03, 2.2, 2.02], "slab_bonds_parted": {"H–Si": 3}, "largest_move_of_a_slab_atom_but_H_ang": 0.07, "bader_charge_e": 2.43, "atoms'_Hirshfeld_moments_muB": [3.5, -4.1, 3.5], "moment_of_the_cell_muB": 3.0, "highest_filled_and_lowest_empty_level_on_the_mesh_from_the_vacuum_eV": [-4.17, -3.23], "binding_within_the_cluster_lifted_off_and_frozen_eV": 1.73, "binding_of_that_frozen_cluster_to_the_slab_eV": 3.43, "distance_to_its_periodic_image_ang": 8.5, "atoms_from_its_middle_ang": ["Mn -1.47 0.02 -0.05", "Mn 0.75 1.26 0.12", "Mn 0.72 -1.28 -0.06"], "nearest_slab_atoms_ang": ["H -0.73 -1.24 0.87", "H 1.44 -0.14 1.04", "H -0.81 1.20 1.04", "H 1.68 -2.92 -0.58", "H -3.38 0.01 -0.58", "H 1.69 2.94 -0.58", "Si -0.88 -1.49 -2.03", "Si -0.88 1.52 -2.02", "Si 1.74 0.01 -2.02", "C 0.88 -1.52 -2.77", "C -1.78 0.01 -2.77", "C 0.88 1.55 -2.76", "Si 1.75 -3.03 -2.14", "Si -3.52 0.01 -2.14", "Si 1.75 3.06 -2.13"]}}, "lone_adatom": {"binding_against_the_free_atom_eV": {"r²SCAN+rVV10": 0.89, "PBEsol": 1.56, "rev-vdW-DF2": 0.76}, "in_r²SCAN+rVV10": {"each_atom's_nearest_in_the_slab_ang": ["H 1.66, Si 2.57"], "heights_over_the_clean_slab's_highest_atom_but_H_ang": [2.45], "slab_bonds_parted": {"H–Si": 1}, "largest_move_of_a_slab_atom_but_H_ang": 0.11, "bader_charge_e": 1.0, "atoms'_Hirshfeld_moments_muB": [4.8], "moment_of_the_cell_muB": 5.0, "highest_filled_and_lowest_empty_level_on_the_mesh_from_the_vacuum_eV": [-6.0, -3.64]}}, "free_atom's_unpaired_electrons": {"r²SCAN+rVV10": 5.0, "PBEsol": 5.0, "rev-vdW-DF2": 5.0, "HSE06+D3(BJ)": 5.0}, "clean_slab_in_r²SCAN+rVV10": {"band_edges_from_the_vacuum_on_a_3x3_mesh_through_Gamma_eV": [-6.13, -3.29]}, "other_runs": "Those of the lone adatom, the clean slab and the other references are in this pair's record of two atoms, and each smaller cluster's in its own.", "notes_on_the_results": {"doubts": ["On the learned potentials, bonds of the slab parted under 97% of the clusters of four that were let down on it. Such structures are many, so a lower one may well have been missed, for the lone adatom too.", "The program questioned the state or energy of the lowest cluster of 2 in HSE06+D3(BJ) (dispersion_reference_change)."]}, "run_times": ["relaxations with a learned potential, and not DFT, 2 runs (123 atoms): 5 to 15 s each on one shared H100.", "search for a cluster's structures on the learned potential PET-MAD-S v1.6.0 (123 atoms): 1,634 s on 8 vCPUs (AMD EPYC).", "search for a cluster's structures on the learned potential PET-OMat-S v1.0.0 (123 atoms): 1,061 s on 8 vCPUs (Intel Xeon).", "r²SCAN+rVV10 points of a first look at a cluster, in the DFT code, 2 runs (123 atoms): 13 s each on one H100.", "r²SCAN+rVV10 points of a first look at a cluster (first steps chosen on PET-MAD-S v1.6.0, corrected to them), in the DFT code, 9 runs (123 atoms): 21 to 31 s each on one H100.", "r²SCAN+rVV10 points of a first look at a cluster (first steps chosen on PET-OMat-S v1.0.0, corrected to them), in the DFT code, 3 runs (123 atoms): 21 to 29 s each on one H100.", "r²SCAN+rVV10 points that relax a cluster (first steps chosen on PET-MAD-S v1.6.0, corrected to them), in the DFT code, 4 runs (123 atoms): 28 to 65 s each on one H100.", "r²SCAN+rVV10 points that relax a cluster, with the search for lower states (first steps chosen on PET-MAD-S v1.6.0, corrected to them), in the DFT code (123 atoms): 71 s on one H100.", "search for a cluster's structures at the lone adatom's depth, on the learned potential PET-MAD-S v1.6.0, 2 runs (123 atoms): 178 to 290 s each on 16 vCPUs (AMD EPYC, Intel Xeon).", "search for a cluster's structures at the lone adatom's depth, on the learned potential PET-OMat-S v1.0.0, 2 runs (123 atoms): 156 to 182 s each on 16 vCPUs (AMD EPYC).", "PBEsol points that relax a cluster, with the search for lower states (first steps chosen on PET-MAD-S v1.6.0, corrected to them), in the DFT code (123 atoms): 49 s on one H100.", "rev-vdW-DF2 points that relax a cluster, with the search for lower states (first steps chosen on PET-MAD-S v1.6.0, corrected to them), in the DFT code (123 atoms): 48 s on one H100.", "r²SCAN+rVV10 single points of a cluster lifted off its slab, with the search for lower states, in the DFT code (3 atoms): 18 s on one H100."]}